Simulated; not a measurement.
{"series": "Interstitials diffusing along the Σ9 (221)[1-10] symmetric tilt boundary of CoAl (CsCl type)", "what_changes": "the moving element", "about": "These values are gathered from the members' own records, and the series may have further members that aren't given here. A pair of members is compared in the methods that have both. The methods disagree on it if two put it in opposite orders, each by more than any stated margin, and it's otherwise too close to tell if one is within that margin. Signs are counted likewise. A percentage is null where the mean size is within the margin. Agreement between methods doesn't show that they're right.", "quantities": [{"quantity": "migration barrier in the easiest direction, in eV", "methods_and_checks": ["Each migration barrier counts from the lowest state in its own cell, so a boundary that binds the mover can have a higher one than the crystal and still carry more. A migration barrier leaves out the cost of forming the defect. Antisites weren't sought beside a guest, while one of the host's own defects stands for any small group that was found with that atom less or more. Too few measurements could be compared to pass or fail our migration barriers in conducting compounds. The mean error of r²SCAN was 1.56 eV for 3 loosely measured activation energies of guests in films of TiN (205% of their size, with all of ours too high). Such measurements disagree widely, and a film may have open gaps between its grains."], "members": [{"member": "B as an interstitial"}, {"member": "C as an interstitial"}, {"member": "O as an interstitial"}, {"member": "F as an interstitial"}, {"member": "the Al interstitial"}, {"member": "the Co interstitial"}]}, {"quantity": "segregation energy of the lowest state, in eV (negative where it's bound)", "methods_and_checks": [{"for": ["B as an interstitial", "C as an interstitial", "O as an interstitial", "F as an interstitial", "the Co interstitial"], "about": "Each migration barrier counts from the lowest state in its own cell, so a boundary that binds the mover can have a higher one than the crystal and still carry more. A migration barrier leaves out the cost of forming the defect. Antisites weren't sought beside a guest, while one of the host's own defects stands for any small group that was found with that atom less or more. Too few measurements could be compared to pass or fail our migration barriers in conducting compounds. The mean error of r²SCAN was 1.56 eV for 3 loosely measured activation energies of guests in films of TiN (205% of their size, with all of ours too high). Such measurements disagree widely, and a film may have open gaps between its grains."}, {"for": ["the Al interstitial"], "about": "Each migration barrier counts from the lowest state in its own cell, so a boundary that binds the mover can have a higher one than the crystal and still carry more. A migration barrier leaves out the cost of forming the defect. Antisites weren't sought beside a guest, while one of the host's own defects stands for any small group that was found with that atom less or more. Too few measurements could be compared to pass or fail our migration barriers in conducting compounds. The mean error of r²SCAN was 1.56 eV for 3 loosely measured activation energies of guests in films of TiN (205% of their size, with all of ours too high). Such measurements disagree widely, and a film may have open gaps between its grains."}], "members": [{"member": "B as an interstitial"}, {"member": "C as an interstitial"}, {"member": "O as an interstitial"}, {"member": "F as an interstitial"}, {"member": "the Al interstitial"}, {"member": "the Co interstitial"}]}, {"quantity": "migration barrier in the easiest direction less the perfect crystal's, in eV", "methods_and_checks": ["Each migration barrier counts from the lowest state in its own cell, so a boundary that binds the mover can have a higher one than the crystal and still carry more. A migration barrier leaves out the cost of forming the defect. Antisites weren't sought beside a guest, while one of the host's own defects stands for any small group that was found with that atom less or more. Too few measurements could be compared to pass or fail our migration barriers in conducting compounds. The mean error of r²SCAN was 1.56 eV for 3 loosely measured activation energies of guests in films of TiN (205% of their size, with all of ours too high). Such measurements disagree widely, and a film may have open gaps between its grains."], "members": [{"member": "B as an interstitial"}, {"member": "C as an interstitial"}, {"member": "O as an interstitial"}, {"member": "F as an interstitial"}, {"member": "the Al interstitial"}, {"member": "the Co interstitial"}]}, {"quantity": "activation energy of that mover's dilute flux in the easiest direction less the perfect crystal's, in eV (with the segregation energy counted)", "methods_and_checks": [{"for": ["B as an interstitial", "C as an interstitial", "O as an interstitial", "F as an interstitial", "the Co interstitial"], "about": "Each migration barrier counts from the lowest state in its own cell, so a boundary that binds the mover can have a higher one than the crystal and still carry more. A migration barrier leaves out the cost of forming the defect. Antisites weren't sought beside a guest, while one of the host's own defects stands for any small group that was found with that atom less or more. Too few measurements could be compared to pass or fail our migration barriers in conducting compounds. The mean error of r²SCAN was 1.56 eV for 3 loosely measured activation energies of guests in films of TiN (205% of their size, with all of ours too high). Such measurements disagree widely, and a film may have open gaps between its grains."}, {"for": ["the Al interstitial"], "about": "Each migration barrier counts from the lowest state in its own cell, so a boundary that binds the mover can have a higher one than the crystal and still carry more. A migration barrier leaves out the cost of forming the defect. Antisites weren't sought beside a guest, while one of the host's own defects stands for any small group that was found with that atom less or more. Too few measurements could be compared to pass or fail our migration barriers in conducting compounds. The mean error of r²SCAN was 1.56 eV for 3 loosely measured activation energies of guests in films of TiN (205% of their size, with all of ours too high). Such measurements disagree widely, and a film may have open gaps between its grains."}], "members": [{"member": "B as an interstitial"}, {"member": "C as an interstitial"}, {"member": "O as an interstitial"}, {"member": "F as an interstitial"}, {"member": "the Al interstitial"}, {"member": "the Co interstitial"}]}]}